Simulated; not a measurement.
{"property": "local vibrational modes of a defect", "host": "diamond", "formula": "C", "defect": "B on a site of C paired with an interstitial C", "symbol": "B_C–C_i", "charge": "0", "space_group_of_the_host": "Fd-3m", "series": ["Local modes of an interstitial C paired with another defect, in diamond", "Local modes of B_C–C_i in diamond, by charge", "Local modes of B_C–C_i(0) across hosts"], "method": "Every value is calculated by DFT, and not measured, in the plane-wave PAW program VASP 6.6.1, and is in the meta-GGA r²SCAN unless it's under another method's name. The cell has 96 sites, on the lattice of r²SCAN in our DFT code, with one mean-value k-point, a cutoff of 500 eV and the PAW files B_GW and C_GW_new. Each run began with a rough one in PBEsol. The form and spin that it starts from were the lowest at this charge in HSE06, in a search of many sites, shapes and spins in our DFT code, on an earlier build, in which this charge is stable for some Fermi levels. That leaves out states whose carrier spreads into the host's bands. Such a search misses a lower form in about 4% of cases. r²SCAN relaxed that start, and moved each light atom (C#1 and B#2) by ±0.02 Å along three axes. The other force constants began as the perfect supercell's in r²SCAN, with guessed springs for new bonds. Those that a local mode needs were then calculated, by further moves along it, until at least 95% of it lay along calculated moves. That analysis is by our own code. To compare methods, the screened hybrid HSE06 and the GGAs PBEsol and RPBE were each set to relax the defect in that cell, and to move it there along the highest of those modes, up to three (only the highest of a degenerate set), allowing for a small change in their shape. All keep that one lattice. Each method's own would change its values. There is no dispersion term, spin–orbit coupling, temperature or zero-point expansion of the lattice.", "lab_check": "For modes of heavier atoms, r²SCAN passed a check against 45 measured lines in semiconductors, with none in an oxide. It found no mode for one. Its harmonic values of the rest were 2.0% off on average and 9% at worst, and its changes between defects in one host were 8% off, with the right sign in 269 of the 270 that were over 3%. HSE06 was about 2% off, and PBEsol and RPBE 3 to 4% too low. Over both H and heavier atoms, 45 isotope shifts were 4.6% off. Most of the measured lines were read in abstracts, reviews and tables, and no mode in a gap of the host's bands was among them.", "known_error": "In 95 defects in oxides, nitrides and other crystals with wide gaps, a cell of about twice this size changed local modes by 0.5% on average and 2.6% at most, but for one that relaxed otherwise. A 2×2×2 k-mesh changed those of about 120 defects by 0.2% on average and 3% at most. Harder PAW files at 950 eV changed 115 defects' modes by 0.5% on average and 7% at most. Moving every atom changed three defects' by at most 0.2%. A mode near a band's edge can count as local in one cell and not in another, and one can be missed if it's weakly localised, above all in a gap, or if it lies mostly on a displaced neighbour. Under 1,000 cm⁻¹ HSE06's values, which come from its forces, are now and then rough. ", "definitions": "A local mode here lies outside the perfect crystal's phonon bands (over 1% above their top, or in a gap and 2.5% clear of them), and has at least 30% of its kinetic energy on the light atoms and their neighbours. The defect's other atoms may have modes of their own, which are given apart, and only where they were calculated and lie over 2% above the bands. The point group is that of the atoms within about 3 Å of the defect, to 0.05 Å. Modes that it makes degenerate are given as one, at their mean, since the cell's shape and its k-points can split them, and can lower the point group too. Wavenumbers are harmonic unless they're called anharmonic, and are for each element's commonest isotope. Whether a mode shows in infrared absorption or Raman scattering isn't calculated. A light atom's force constants and own wavenumbers are with every other atom held, along its three principal axes, and aren't lines of a spectrum. Its quartiles are those of the wavenumbers among which its kinetic energy along that axis is shared once all atoms move. Inside the host's bands these are rough, since they rest mostly on the perfect crystal's force constants, and are no sharp lines. A small v is a vacancy.", "structure_in_r²SCAN": {"shape": "One B lies on a 4-fold site of C, with 5 C at 1.53 to 1.91 Å. One C lies 0.70 Å from a 4-fold site of C, with 2 C at 1.25 to 1.35 Å and 1 B at 1.53 Å. Those two atoms are 1.53 Å apart. Of the host's other atoms, these have drawn apart: C–C from 1.54 to 2.32 Å.", "point_group": "C1, but within 0.15 Å of Cs", "atoms_Å": {"C#1": "0.000 0.000 0.000", "B#2": "1.034 -0.313 1.084", "C#3": "0.202 1.207 0.275", "C#4": "-0.937 -0.470 -0.853", "C#5": "1.920 -1.166 0.121", "C#6": "0.051 -1.149 1.977", "C#7": "1.882 0.734 1.953"}, "largest_force_left_eV/Å": 0.007}, "electrons_in_r²SCAN": {"net_spin_μB": 1, "moments_in_the_atoms'_spheres_μB": {"C#1": 0.49}, "least_gap_within_one_spin_at_the_k_point_eV": 1.34, "energies_of_other_net_spins_above_it_unrelaxed_eV": {"3 μB": 2.86}}, "top_of_the_host's_phonon_bands_in_r²SCAN": "1349 cm⁻¹, from the force constants of a perfect cell of 216 sites.", "local_modes": [{"r²SCAN_wavenumber_cm⁻¹": 2099, "degeneracy": 1, "lies": "56% above the host's phonon bands", "motion": "It mainly stretches C#3–C#1.", "shares_of_its_kinetic_energy": {"C#1": 0.57, "C#3": 0.37, "C#4": 0.05}, "moves_for_a_longest_of_1": {"C#1": "-0.38 -0.84 -0.39", "B#2": "0.07 -0.01 0.07", "C#3": "0.13 0.77 0.18", "C#4": "0.22 0.10 0.18"}, "changes_of_bonds_with_those_moves": {"C#1–C#3": 1.76, "C#1–C#4": -1.1, "C#1–B#2": 0.47, "B#2–C#3": 0.55}, "direction_of_C#1's_move": "21° from a ⟨111⟩ direction", "isotopes_in_r²SCAN": [{"change": "¹³C in place of ¹²C at C#1", "wavenumber_cm⁻¹": 2053, "shift_cm⁻¹": -46.4}, {"change": "¹³C in place of ¹²C at C#3", "wavenumber_cm⁻¹": 2070, "shift_cm⁻¹": -29.3}], "by_method_cm⁻¹": {"r²SCAN": 2099, "HSE06": 2118, "PBEsol": 2042, "RPBE": 2051}, "methods'_range_as_%_of_their_mean": 3.7}, {"r²SCAN_wavenumber_cm⁻¹": 1533, "degeneracy": 1, "lies": "14% above the host's phonon bands", "motion": "It mainly stretches C#4–C#1.", "shares_of_its_kinetic_energy": {"C#4": 0.5, "C#3": 0.22, "C#1": 0.21}, "moves_for_a_longest_of_1": {"C#1": "0.48 -0.15 0.42", "B#2": "-0.11 0.04 -0.08", "C#3": "0.14 0.61 0.20", "C#4": "-0.68 -0.42 -0.61", "C#5": "-0.05 0.04 -0.01", "C#6": "0.01 0.03 -0.04"}, "changes_of_bonds_with_those_moves": {"C#1–C#3": 0.63, "C#1–C#4": 1.54, "C#1–B#2": -0.78, "B#2–C#3": 0.23}, "direction_of_C#1's_move": "14° from a ⟨110⟩ direction", "isotopes_in_r²SCAN": [{"change": "¹³C in place of ¹²C at C#1", "wavenumber_cm⁻¹": 1521, "shift_cm⁻¹": -12.5}, {"change": "¹³C in place of ¹²C at C#4", "wavenumber_cm⁻¹": 1504, "shift_cm⁻¹": -29.7}], "by_method_cm⁻¹": {"r²SCAN": 1533, "HSE06": 1539, "PBEsol": 1506, "RPBE": 1512}, "methods'_range_as_%_of_their_mean": 2.1}], "light_atoms_in_r²SCAN": [{"atom": "C#1", "neighbours_Å": {"C#3": 1.254, "C#4": 1.351, "B#2": 1.531}, "principal_axes": [{"axis": "-0.42 -0.81 -0.42", "force_constant_eV/Å²": 123.3, "own_wavenumber_cm⁻¹": 1672, "quartiles_cm⁻¹": [720, 2100, 2100]}, {"axis": "0.62 -0.59 0.52", "force_constant_eV/Å²": 42.0, "own_wavenumber_cm⁻¹": 975, "quartiles_cm⁻¹": [500, 810, 1170]}, {"axis": "0.67 0.04 -0.74", "force_constant_eV/Å²": 5.48, "own_wavenumber_cm⁻¹": 352, "quartiles_cm⁻¹": [260, 260, 260]}]}, {"atom": "B#2", "neighbours_Å": {"C#1": 1.531, "C#5": 1.562, "C#6": 1.569, "C#7": 1.603, "C#3": 1.912}, "principal_axes": [{"axis": "-0.90 -0.14 -0.40", "force_constant_eV/Å²": 37.1, "own_wavenumber_cm⁻¹": 957, "quartiles_cm⁻¹": [690, 1000, 1120]}, {"axis": "-0.42 0.07 0.91", "force_constant_eV/Å²": 35.7, "own_wavenumber_cm⁻¹": 940, "quartiles_cm⁻¹": [680, 900, 1160]}, {"axis": "-0.10 0.99 -0.12", "force_constant_eV/Å²": 31.3, "own_wavenumber_cm⁻¹": 879, "quartiles_cm⁻¹": [630, 880, 1030]}]}], "bonds_by_method_Å": {"C#1–C#3": {"r²SCAN": 1.254, "HSE06": 1.254, "PBEsol": 1.265, "RPBE": 1.264}, "mean from B#2 to C#1, C#5 and C#6": {"r²SCAN": 1.554, "HSE06": 1.559, "PBEsol": 1.557, "RPBE": 1.555}}, "host_crystal": {"primitive_cell_Å": ["0.0000 1.7799 -1.7799", "-1.7799 -1.7799 0.0000", "0.0000 1.7799 1.7799"], "supercell_matrices": {"96 sites": [[2, 4, 4], [0, 4, 1], [-2, 0, 3]]}}, "run_times": ["r²SCAN relaxation, force constants and local modes, in VASP, in the small cell (97 atoms): 1,222 s on 16 vCPUs (AMD EPYC).", "HSE06 relaxation and displacements, in VASP, in the small cell (97 atoms): 1,613 s on 32 vCPUs (AMD EPYC).", "PBEsol relaxation and displacements, in VASP, in the small cell (97 atoms): 546 s on 16 vCPUs (Intel Xeon).", "RPBE relaxation and displacements, in VASP, in the small cell (97 atoms): 942 s on 16 vCPUs (AMD EPYC).", "r²SCAN single point at another spin, in VASP, in the small cell (97 atoms): 133 s on 16 vCPUs (AMD EPYC)."]}